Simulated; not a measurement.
{"reaction": "Ru(acac)2(CO)2 + AlH(CH3)2 → RuH(acac)(CO)2 + Al(acac)(CH3)2", "what": "Exchange of ligands in the gas: acac on Ru changes places with H on the Al of AlH(CH3)2.", "abbreviations": {"acac": "acetylacetonate, C5H7O2"}, "about": "One reaction of two uncharged molecules in the gas. The first is a precursor for atomic layer or chemical vapour deposition, a fragment of one or the product of its earlier exchanges, and the other a co-reactant, etchant, by-product or radical that it may meet. Such reactions run where doses overlap, and are only analogues of those on a surface. The reaction was listed by rule, so the same pair may react faster in another way, and its molecules may never have been made. Each is taken as a monomer, though some, such as BH3 and many of Al's, dimerise. Formulas show which atoms are joined, and no multiple bonds.", "method": {"program": "PySCF 2.15.1, in Gaussian basis sets with density fitting. Elements beyond Kr have scalar-relativistic core potentials, and lighter ones no relativity.", "search": "The learned potential OrbMol-v2 searched each molecule's shapes, conformers and spins. It sought the path from random guesses with the bonds half made, and by drawing the free molecules together, and followed each saddle down on both sides. Isomers of one complex are taken to interconvert freely.", "structures": "The lowest few forms of each molecule and the lowest path's saddles were relaxed in ωB97X-D3(BJ), in def2-TZVP with def2-SVP on C and H. So were that path's intermediates, and the reactants' complex and the deepest one where the potential binds them by over 34 kJ/mol, in one whole spin. That functional also gave the harmonic vibrations (by finite differences), the dipoles, the Mayer bond orders and the Hirshfeld charges, whose free atoms are spherical, spin-restricted Hartree–Fock ones. A structure that is marked as repeated is ωB97X-V's instead, as are its vibrations.", "energies": "Single points on those structures in def2-TZVPD, with no counterpoise correction. ωB97M-V is the main method, and each molecule has the spin that is lowest in it. Open shells are unrestricted, and so is a singlet saddle, pair's complex or molecule with a partly filled d shell, where ωB97X-D3(BJ) finds that lower. Those states were tested for stability only in that functional, from which the others start. The d⁰ molecules of Cr, Ru and Os were tested too, unless a doubt says otherwise, but are taken as open shells only where all four functionals prefer that by 8 kJ/mol or more, since exact exchange favours it. Other singlet molecules are restricted and untested. r²SCAN has no exact exchange, and usually puts barriers too low. Spin–orbit coupling is left out, but for the levels of free O, OH and halogen atoms, which are from separate first-order PBE0 runs in our DFT code.", "thermal_terms": "Ideal gases at 1 bar, of rigid rotors with unscaled harmonic vibrations, each in one conformer. The entropy of modes under about 100 cm⁻¹ is damped by Grimme's formula. All the methods share these terms."}, "known_errors": ["Against measurements on small molecules, ωB97M-V missed three of our five marks. Its reaction enthalpies are off by 7 kJ/mol on average (8%) in 27 cases with no transition metal, which passed, and by 20 (24%) in 14 with one, which missed. Its 16 rates of abstraction are off threefold on average, which passed. Its 12 other rates are off twentyfold, and their changes between like cases by 106%, which missed. The worst are its only two of transition metals: Ti(NMe2)4 with NH3 is ten million times too slow, for no known reason, and Fe(CO)4 with H2, which changes spin, 20,000 times too fast. Its 20 activation energies are off by 7 kJ/mol (42%), which missed. In that order CCSD(T), which lacks that Ti case, is off by 6%, 16%, elevenfold, eightfold and 21%. Four more cases have no calculated rate. Nearly all the rates are of silanes and germanes, and none is of Mo, W, Ru, Rh or Ir, nor of an exchange between centres, a silylation, an addition to an oxo or a transfer of O.", "In 47 random cases with a rate, most of them small, a separate search from other random starts gave one over ten times higher in 1 (2%), by 300,000 times, and over ten times lower in 2.", "DFT refines only the potential's lowest saddle for a stage, unless that fails. "], "molecules": {"Ru(acac)2(CO)2": {"spin": "singlet", "reacting_bonds": ["Ru–O 2.05 Å, order 0.52; summed over that group's 2 donor atoms, 0.96"], "charges_e": ["Ru +0.45"], "dipole_D": 2.99, "symmetry_number": 2}, "AlH(CH3)2": {"spin": "singlet", "reacting_bonds": ["Al–H 1.59 Å, order 0.94"], "charges_e": ["Al +0.55"], "dipole_D": 0.75, "symmetry_number": 2}, "RuH(acac)(CO)2": {"spin": "singlet", "reacting_bonds": ["Ru–H 1.54 Å, order 0.95"], "charges_e": ["Ru +0.36"], "dipole_D": 3.61, "symmetry_number": 1}, "Al(acac)(CH3)2": {"spin": "singlet", "reacting_bonds": ["Al–O 1.85 Å, order 0.67; summed over that group's 2 donor atoms, 1.34"], "charges_e": ["Al +0.50"], "dipole_D": 4.59, "symmetry_number": 2}}, "reaction_enthalpy_at_298_K_kJ_mol": {"ωB97M-V": -191.7, "PW6B95-D3(BJ)": -202.9, "PBE0-D3(BJ)": -205.1, "r²SCAN-D4": -196.0, "range": "13.4 kJ/mol, 7% of their mean size", "signs": "agree"}, "of_which_zero_point_kJ_mol": 5.7, "reaction_entropy_at_298_K_J_mol_K": 10.8, "ωB97M-V_reaction_free_energy_at_1_bar_kJ_mol": {"100 °C": -196.4, "200 °C": -198.5, "300 °C": -200.8, "400 °C": -203.1}, "paths": [{"whole_spin": "singlet", "tries": 336, "path": "The lowest found, which DFT didn't confirm whole, so it has no rate. A lower one may exist.", "stages": [{"no_saddle_in_DFT": "The potential has one between the reactants' complex and an intermediate with both the old and the new bonds. Its run crashed, or ran out of time or memory."}, {"saddle_between": "an intermediate with both the old and the new bonds and the products' complex, by descents on the potential, whose saddle is like this one", "imaginary_mode_cm-1": "46i", "enthalpy_over_the_free_reactants_at_298_K_kJ_mol": {"ωB97M-V": -115.9, "PW6B95-D3(BJ)": -117.8, "PBE0-D3(BJ)": -112.6, "r²SCAN-D4": -103.7, "range": "14.1 kJ/mol, 13% of their mean size", "signs": "agree"}, "of_which_zero_point_kJ_mol": 7.8, "entropy_at_298_K_J_mol_K": -184.7, "parting": ["Ru–O 2.12 Å, order 0.36", "Al–H 1.72 Å, order 0.35"], "forming": ["Ru–H 1.68 Å, order 0.56", "Al–O 1.80 Å, order 0.72"], "other_bonds_between_the_two": ["Ru–Al 2.99 Å, order 0.19"], "charge_on_the_first_reactants_atoms_e": 0.13, "structure_Å": "Ru 0.00 0.00 0.00; C -0.21 2.15 3.75; H -0.16 3.21 4.01; H 0.61 1.60 4.24; H -1.16 1.73 4.12; C -0.15 1.91 2.26; O 0.22 0.74 1.92; C -0.53 2.94 1.39; H -0.82 3.89 1.84; C -0.51 2.89 -0.02; C -0.83 4.14 -0.81; H 0.01 4.37 -1.48; H -1.02 5.01 -0.16; H -1.71 3.95 -1.43; O -0.24 1.88 -0.74; C 1.86 -3.38 1.62; H 2.25 -3.83 2.54; H 1.56 -4.18 0.92; H 2.66 -2.80 1.12; C 0.68 -2.47 1.85; O 0.18 -1.95 0.81; C 0.20 -2.29 3.17; H 0.79 -2.75 3.96; C -0.98 -1.65 3.54; C -1.32 -1.54 5.01; H -1.40 -0.47 5.27; H -2.31 -2.00 5.18; H -0.57 -2.01 5.66; O -1.85 -1.14 2.76; C 1.91 0.08 -0.31; O 3.03 0.13 -0.51; C -0.35 -0.74 -1.69; O -0.59 -1.19 -2.71; Al -2.59 -0.99 1.13; C -4.09 0.26 1.37; H -3.76 1.20 1.85; H -4.88 -0.17 2.00; H -4.55 0.53 0.41; C -2.86 -2.67 0.16; H -3.61 -3.30 0.67; H -3.24 -2.47 -0.85; H -1.94 -3.27 0.06; H -1.66 0.13 0.21"}], "lowest_complexes_found": [{"what": "an intermediate with both the old and the new bonds", "enthalpy_over_the_free_reactants_at_298_K_kJ_mol": {"ωB97M-V": -167.6, "PW6B95-D3(BJ)": -171.0, "PBE0-D3(BJ)": -170.0, "r²SCAN-D4": -167.6, "range": "3.4 kJ/mol, 2% of their mean size", "signs": "agree"}, "entropy_at_298_K_J_mol_K": -181.7, "parting": ["Ru–O 2.11 Å, order 0.30", "Al–H 1.79 Å, order 0.31"], "forming": ["Ru–H 1.62 Å, order 0.62", "Al–O 1.81 Å, order 0.74; summed over that group's 2 donor atoms, 0.76"], "other_bonds_between_the_two": ["Ru–Al 2.88 Å, order 0.21"], "charge_on_the_first_reactants_atoms_e": 0.09}, {"what": "the reactants' complex", "enthalpy_over_the_free_reactants_at_298_K_kJ_mol": {"ωB97M-V": -90.7, "PW6B95-D3(BJ)": -88.2, "PBE0-D3(BJ)": -80.9, "r²SCAN-D4": -78.9, "range": "11.8 kJ/mol, 14% of their mean size", "signs": "agree"}, "entropy_at_298_K_J_mol_K": -196.5, "parting": ["Ru–O 2.07 Å, order 0.47; summed over that group's 2 donor atoms, 0.70", "Al–H 1.60 Å, order 0.92"], "forming": ["Ru–H 3.28 Å, order 0.00", "Al–O 1.98 Å, order 0.41"], "charge_on_the_first_reactants_atoms_e": 0.35}]}], "run_times": ["search over shapes, conformers and spins, with the learned potential OrbMol-v2 (33 atoms): 311 s on 16 vCPUs (AMD EPYC).", "ωB97X-D3(BJ) relaxations and vibrations, and single points in four functionals, in PySCF (33 atoms): 7,561 s on 32 vCPUs (AMD EPYC).", "search over shapes, conformers and spins, with the learned potential OrbMol-v2, 3 runs (10 to 23 atoms): 15 to 145 s each on 4 vCPUs (AMD EPYC).", "ωB97X-D3(BJ) relaxations and vibrations, and single points in four functionals, in PySCF (10 atoms): 106 s on 4 vCPUs (AMD EPYC).", "ωB97X-D3(BJ) relaxations and vibrations, and single points in four functionals, in PySCF (20 atoms): 1,544 s on 16 vCPUs (AMD EPYC).", "ωB97X-D3(BJ) relaxations and vibrations, and single points in four functionals, in PySCF (23 atoms): 1,598 s on 8 vCPUs (AMD EPYC).", "search for a reaction's path, with the learned potential OrbMol-v2, 2 runs (43 atoms): 3,648 to 3,657 s each on 16 vCPUs (AMD EPYC, Intel Xeon).", "a saddle search in PySCF, with no result as it passed its time limit: 60,004 s on 32 vCPUs (AMD EPYC).", "a saddle search in PySCF, with no result as it passed its time limit: 60,004 s on 60 vCPUs (Intel Xeon).", "ωB97X-D3(BJ) saddle search and vibrations, and single points in four functionals, in PySCF (43 atoms): 15,756 s on 32 vCPUs (Intel Xeon).", "ωB97X-D3(BJ) relaxation of a complex, its vibrations, and single points in four functionals, in PySCF, 3 runs (43 atoms): 16,077 to 32,413 s each on 32 vCPUs (AMD EPYC, Intel Xeon).", "ωB97X-V relaxation of a complex, its vibrations, and single points in four functionals, in PySCF (43 atoms): 46,075 s on 32 vCPUs (Intel Xeon).", "search for a reaction's path, with the learned potential OrbMol-v2 (43 atoms): 2,553 s on 32 vCPUs (AMD EPYC)."]}